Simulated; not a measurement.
{"material": "amorphous Al₇₀Si₃₀ oxide", "family": "silicate, aluminate and oxynitride glasses", "design": {"Al": 70, "Mg": 0, "Sr": 0, "La": 0, "Y": 0, "Sc": 0, "Ta": 0, "Ti": 0, "nitrogen": 0}, "nominal_atomic_percent": {"Al": 26.41, "Si": 11.32, "O": 62.26}, "method": "One small cell of this glass, which a learned potential quenched from the melt. r²SCAN in the DFT code relaxed the atoms without spin, in a cell whose volume the potential had set, and HSE06 was run on the result. A gap lies between a cell's highest filled and lowest empty levels at Γ, so tail and defect states count. The formation energy is from the elements' crystals and O₂ and N₂ molecules, with no correction. The quench is many orders of magnitude faster than any real melt's, and the glass has no hydrogen or pores, so a deposited film may be denser or lighter. This composition may crystallise or unmix when it is really melted.", "check_against_measurements": "None of these values has been checked against measurements.", "atoms_in_the_cell": {"Al": 22, "O": 51, "Si": 9}, "shows_crystalline_order": false, "formation_energy_ev_per_atom": -3.03, "r2scan_gap_ev": 4.814, "hse06_gap_ev": 5.911, "relaxation": {"converged": true, "steps": 9, "energy_change_ev": -0.073, "largest_force_left_ev_per_angstrom": 0.029}, "structure_from_the_learned_potential": {"cubic_cell_side_angstrom": 10.063, "positions_angstrom": {"Al": [[5.624, 6.461, 10.01], [9.331, 7.346, 5.571], [1.848, 9.248, 4.248], [6.851, 8.17, 7.519], [4.378, 0.301, 3.25], [0.674, 7.405, 0.637], [5.248, 7.224, 3.384], [5.898, 2.291, 5.164], [5.711, 1.637, 1.056], [2.789, 2.81, 2.154], [4.748, 4.423, 4.099], [2.743, 2.098, 5.294], [3.147, 4.168, 9.08], [7.88, 6.964, 2.203], [3.645, 9.245, 8.971], [0.691, 2.874, 0.271], [0.752, 6.534, 3.118], [6.751, 9.224, 4.556], [3.458, 5.623, 1.472], [7.853, 5.834, 8.256], [4.273, 9.388, 5.876], [8.019, 4.58, 3.971]], "O": [[5.999, 1.923, 6.833], [0.77, 9.118, 0.773], [6.224, 10.026, 1.391], [6.249, 6.662, 8.291], [6.081, 0.812, 4.178], [5.487, 1.475, 9.438], [0.802, 6.709, 6.696], [1.357, 1.634, 1.431], [1.972, 1.477, 6.714], [7.147, 9.302, 8.831], [2.302, 3.71, 0.59], [6.483, 3.795, 4.398], [4.805, 6.053, 4.528], [4.172, 5.372, 9.877], [7.077, 7.554, 0.723], [3.878, 2.943, 8.12], [9.329, 3.69, 0.809], [9.238, 3.345, 3.947], [4.216, 0.173, 7.563], [8.728, 6.089, 4.503], [2.603, 9.663, 2.656], [8.451, 9.209, 5.214], [4.727, 8.779, 3.969], [0.354, 9.116, 6.787], [1.897, 2.652, 3.788], [0.866, 3.541, 5.991], [7.222, 5.077, 9.832], [4.227, 3.036, 5.069], [1.955, 6.589, 1.656], [4.908, 6.625, 1.776], [5.948, 8.798, 6.144], [2.71, 8.487, 5.776], [0.104, 6.682, 9.25], [1.201, 5.058, 3.802], [9.363, 1.454, 6.574], [4.94, 8.32, 9.759], [7.64, 5.173, 2.287], [6.819, 2.91, 1.344], [8.256, 7.223, 7.028], [6.959, 7.837, 3.416], [9.58, 7.015, 1.934], [2.451, 8.147, 8.329], [3.478, 0.572, 4.805], [0.549, 2.506, 8.67], [1.873, 4.931, 8.239], [9.207, 4.858, 7.749], [3.043, 0.208, 0.119], [0.637, 0.401, 4.535], [4.254, 1.711, 2.154], [3.775, 4.281, 2.605], [0.719, 7.83, 4.289]], "Si": [[6.415, 8.979, 0.167], [0.506, 5.684, 8.024], [7.797, 4.109, 0.981], [4.902, 1.712, 7.985], [9.69, 0.114, 5.738], [0.64, 2.292, 7.099], [0.681, 3.665, 4.354], [1.635, 8.129, 6.968], [1.897, 0.083, 1.215]]}}, "structure_relaxed_by_dft": {"cubic_cell_side_angstrom": 10.063, "positions_angstrom": {"Al": [[5.587, 6.495, 9.995], [9.362, 7.36, 5.582], [1.811, 9.251, 4.234], [6.846, 8.161, 7.492], [4.355, 0.342, 3.275], [0.657, 7.391, 0.653], [5.22, 7.24, 3.367], [5.895, 2.318, 5.179], [5.777, 1.624, 1.06], [2.818, 2.809, 2.153], [4.738, 4.448, 4.127], [2.719, 2.127, 5.36], [3.159, 4.156, 9.073], [7.851, 6.976, 2.177], [3.634, 9.269, 8.974], [0.692, 2.877, 0.285], [0.655, 6.485, 3.158], [6.718, 9.237, 4.534], [3.432, 5.615, 1.47], [7.851, 5.837, 8.259], [4.256, 9.414, 5.89], [8.036, 4.592, 3.979]], "O": [[6.03, 1.92, 6.837], [0.753, 9.107, 0.793], [6.308, 10.021, 1.357], [6.242, 6.652, 8.281], [6.068, 0.843, 4.176], [5.509, 1.456, 9.449], [0.832, 6.682, 6.702], [1.344, 1.631, 1.442], [1.969, 1.379, 6.763], [7.177, 9.29, 8.79], [2.316, 3.701, 0.595], [6.489, 3.832, 4.433], [4.792, 6.084, 4.524], [4.152, 5.383, 9.872], [7.059, 7.552, 0.689], [3.897, 2.937, 8.108], [9.367, 3.745, 0.836], [9.252, 3.351, 3.987], [4.237, 0.177, 7.576], [8.835, 6.092, 4.459], [2.595, 9.677, 2.661], [8.408, 9.255, 5.191], [4.733, 8.812, 3.945], [0.283, 9.025, 6.712], [1.929, 2.645, 3.784], [0.971, 3.436, 5.981], [7.25, 5.066, 9.819], [4.221, 3.067, 5.111], [1.918, 6.561, 1.677], [4.871, 6.652, 1.758], [5.922, 8.793, 6.125], [2.691, 8.51, 5.765], [0.09, 6.668, 9.256], [1.249, 5.046, 3.837], [9.362, 1.433, 6.592], [4.948, 8.351, 9.73], [7.624, 5.181, 2.298], [6.863, 2.91, 1.357], [8.232, 7.194, 6.982], [6.937, 7.824, 3.411], [9.547, 7.01, 1.928], [2.428, 8.185, 8.322], [3.482, 0.611, 4.83], [0.542, 2.478, 8.689], [1.86, 4.913, 8.261], [9.204, 4.862, 7.724], [3.013, 0.216, 0.118], [0.622, 0.412, 4.536], [4.286, 1.703, 2.134], [3.8, 4.282, 2.607], [0.706, 7.834, 4.273]], "Si": [[6.44, 8.993, 0.12], [0.502, 5.675, 8.036], [7.815, 4.127, 0.98], [4.939, 1.709, 7.997], [9.661, 0.114, 5.718], [0.652, 2.226, 7.129], [0.712, 3.648, 4.36], [1.627, 8.123, 6.957], [1.873, 0.086, 1.22]]}}, "run_times": ["a learned potential's quench at 7 K/ps in LAMMPS, 4 melts to a run, 4 runs (400 to 403 atoms): 4,822 to 4,927 s each on 4 vCPUs (AMD EPYC).", "a learned potential's quench of 6 small cells in LAMMPS (82 atoms): 160 s on 4 vCPUs (AMD EPYC).", "r²SCAN relaxation, 6 runs (77 to 82 atoms): 11 to 61 s each on 16 vCPUs (AMD EPYC, Intel Xeon).", "r²SCAN single point, 6 runs (77 to 82 atoms): 4 to 6 s each on 16 vCPUs (AMD EPYC, Intel Xeon).", "HSE06 single point, 6 runs (77 to 82 atoms): 12 to 13 s each on 16 vCPUs (AMD EPYC)."]}